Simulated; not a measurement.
{"series": "Single impacts of Xe on bare Pt(111), at 45° from the normal, aimed at point 14 of an evenly scattered sequence", "what_changes": "the impact's energy", "about": "These values are gathered from the members' own records, and the series may have further members that aren't given here. A pair of members is compared in the methods that have both. The methods disagree on it if two put it in opposite orders, each by more than any stated margin, and it's otherwise too close to tell if one is within that margin. Signs are counted likewise. A percentage is null where the mean size is within the margin. Agreement between methods doesn't show that they're right.", "quantities": [{"quantity": "the share of its energy that the projectile takes away, in %", "methods_and_checks": ["Each value is from one trajectory of a neutral atom into a slab at rest, by Born–Oppenheimer dynamics in VASP in the functional that is named. In r²SCAN this method passed our check against measured scattering and trapping of noble gases on Pt and W, which doesn't test damage or sputtering. The periodic cells are small, which can change what leaves and the damage. Such cells were tested against much larger ones with Ar, on a learned potential. Where either cell lost an atom off its top, both lost as many in about 70%. The counts of broken bonds differed by 28% of their mean. Bonds are judged by distance."], "members": [{"member": "4 eV", "note": "In r²SCAN: The Xe is reflected, and keeps 2.63 eV (65.7% of its energy). Nothing else leaves within 467 fs. No bond is left broken or new.", "r²SCAN": 65.7}, {"member": "6.8 eV", "note": "In r²SCAN: The Xe is reflected, and keeps 4.15 eV (61.0% of its energy). Nothing else leaves within 422 fs. No bond is left broken or new.", "r²SCAN": 61.0}, {"member": "14.3 eV", "note": "In r²SCAN: The Xe is reflected, and keeps 7.86 eV (54.9% of its energy). Nothing else leaves within 343 fs. No bond is left broken or new.", "r²SCAN": 54.9}]}, {"quantity": "the projectile's greatest depth beneath the host's highest atom, in Å", "methods_and_checks": ["Each value is from one trajectory of a neutral atom into a slab at rest, by Born–Oppenheimer dynamics in VASP in the functional that is named. In r²SCAN this method passed our check against measured scattering and trapping of noble gases on Pt and W, which doesn't test damage or sputtering."], "members": [{"member": "4 eV", "r²SCAN": -1.98}, {"member": "6.8 eV", "r²SCAN": -1.78}, {"member": "14.3 eV", "r²SCAN": -1.52}]}, {"quantity": "the greatest kinetic energy of any of the slab's atoms, in eV", "methods_and_checks": ["Each value is from one trajectory of a neutral atom into a slab at rest, by Born–Oppenheimer dynamics in VASP in the functional that is named. In r²SCAN this method passed our check against measured scattering and trapping of noble gases on Pt and W, which doesn't test damage or sputtering."], "members": [{"member": "4 eV", "r²SCAN": 0.22}, {"member": "6.8 eV", "r²SCAN": 0.78}, {"member": "14.3 eV", "r²SCAN": 2.79}]}, {"quantity": "the potential energy at the step with the greatest force on the projectile, in eV", "methods_and_checks": ["Single points in VASP on structures from one r²SCAN trajectory for each member, counted from the slab at rest and the projectile far away. All the methods share those structures, and what an impact leaves is partly chance, so their agreement doesn't make a jump between members a trend. No such energy has been checked against a measurement."], "members": [{"member": "4 eV", "r²SCAN": 1.5, "r²SCAN+rVV10": 1.17, "PBEsol": 0.97, "RPBE": 2.29}, {"member": "6.8 eV", "r²SCAN": 2.62, "r²SCAN+rVV10": 2.28, "PBEsol": 1.99, "RPBE": 3.49}, {"member": "14.3 eV", "r²SCAN": 5.57, "r²SCAN+rVV10": 5.22, "PBEsol": 4.79, "RPBE": 6.57}], "agreement": {"margin": 0.2, "all methods": {"on_each_member's_sign": {"agree": 3, "disagree": 0}, "on_each_pair's_order": {"agree": 3, "disagree": 0}}, "r²SCAN+rVV10 against r²SCAN": {"on_each_member's_sign": {"agree": 3, "disagree": 0}, "on_each_pair's_order": {"agree": 3, "disagree": 0}, "mean_difference": -0.34, "mean_absolute_difference_as_percent_of_the_mean_size": 10.5, "mean_absolute_difference_in_changes_between_members_as_percent_of_their_mean_size": 0.5}, "PBEsol against r²SCAN": {"on_each_member's_sign": {"agree": 3, "disagree": 0}, "on_each_pair's_order": {"agree": 3, "disagree": 0}, "mean_difference": -0.647, "mean_absolute_difference_as_percent_of_the_mean_size": 20.0, "mean_absolute_difference_in_changes_between_members_as_percent_of_their_mean_size": 6.1}, "RPBE against r²SCAN": {"on_each_member's_sign": {"agree": 3, "disagree": 0}, "on_each_pair's_order": {"agree": 3, "disagree": 0}, "mean_difference": 0.887, "mean_absolute_difference_as_percent_of_the_mean_size": 27.5, "mean_absolute_difference_in_changes_between_members_as_percent_of_their_mean_size": 5.2}}}]}